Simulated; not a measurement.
{"subject": "Diffusion of Si along the Σ3 (112)[1-10] symmetric tilt boundary of W (bcc)", "series": ["Solutes and the host's own atoms diffusing along the Σ3 (112)[1-10] symmetric tilt boundary of W (bcc), in which the moving element changes", "Diffusion of Si along grain boundaries of W (bcc), in which the boundary changes", "Diffusion of Si along the Σ3 (112)[1-10] symmetric tilt boundary of metals, in which the host changes"], "method": "Plane-wave PAW r²SCAN, at a cutoff of 330 eV, with no spin–orbit coupling, zero-point energy, tunnelling or entropy. The periodic cell has 120 sites and one defect, 9.0 Å from its images. Its size is fixed, as are the atoms at its second boundary, 13.0 Å away. The perfect crystal's cell has 128 sites, and meshes that are about as dense. A learned potential proposed the defect's forms and the hops between them, some of several atoms at once, within about 4.5 Å of the boundary. An optimiser of ours then relaxed on r²SCAN's forces the forms that might be lowest, and the forms and saddles of the lowest routes, aiming at 0.03 eV/Å, on 6 k-points and with a Gaussian smearing of 0.25 eV. Those runs had no spin. It passed by those of the host's hops that the potential, corrected by the case's DFT results, put about 0.3 eV or more under their route's top. Hops in which atoms pass from site to site in a ring round the cell were left out. Each relaxed hop was traced from end to end, in steps that move no atom by more than about 1 Å, so a short one may have no points but its ends and its top. No frequencies were calculated. Each energy is a single point on 30 k-points, with a search for lower electronic states, extrapolated from a smearing of 0.15 eV. There the program solves a few k-points and interpolates to the rest, and the search's trials take a coarser mesh. The other methods are such single points on r²SCAN's deciding structures, on 30 k-points, scaled to their own volume of W: PBEsol (330 eV, lengths × 0.9952) and RPBE (330 eV, lengths × 1.0091). Lengths, charges and moments are r²SCAN's. A route is a chain of hops that carries Si on without end, at least partly along the named direction, and its migration barrier is its highest point over that defect's lowest form. A guest and its vacancy or extra atom travel together, within about half the cell's width, so routes on which they part are left out. Each activation energy counts from the lowest state in its own cell, so where the boundary binds the mover it can have a higher one than the crystal and still carry more. An activation energy adds the cost of forming that defect from the lowest state of Si in the same cell, with the host's atoms taken from or given to the perfect crystal.", "known_errors": "In random cases without a gap, a second search, twice as hard and on another potential, changed the easiest direction's value by 0.03 eV on average (2% of the mean value), and by over 0.1 eV in 4 of 32, and the other direction's by 0.02 eV on average (1% of the mean value), and by over 0.1 eV in 3 of 32. In tests, mostly of metals' grain boundaries, a new search in a cell of about twice the area changed the easiest direction's value by 0.15 eV on average (8% of the mean value), and by over 0.1 eV in 7 of 12, and the other direction's by 0.13 eV on average (6% of the mean value), and by over 0.1 eV in 3 of 11. One ordered boundary or interface at 0 K isn't a real one, which is more disordered and has many routes.", "lab_check": "This sort missed its lab check, of activation energies in metals. Differences between guests in one metal were off by 0.41 eV, or 148% of their measured size. Differences between metals' self-diffusion were off by 0.50 eV, or 54% of their measured size. Most guests' measurements are of the triple product, which includes segregation, and were compared with the route's top over the guest in the perfect crystal. The median of three of our higher-energy boundaries stood for a polycrystal. Each was taken in its easiest direction, though a real polycrystal needs the harder ones too.", "clean_boundary": {"method": "r²SCAN", "crystal": "bcc", "sigma": 3, "disorientation_deg": 60.0, "energy_J_m2": 0.831, "excess_volume_A": 0.09, "work_of_separation_J_m2": 6.65, "roomiest_hole_radius_A": 1.97, "roomiest_hole_radius_in_the_bulk_A": 1.77, "repeat_in_coincidence_cells": 1, "found_by": "A search of 3,727 trials on interatomic potentials, ranked by the learned PET-MAD, varied the grains' slide, the boundary's number of atoms and its repeat, at the crystal's composition. r²SCAN relaxed the lowest candidates, and this is the lowest of those that ended soundly, or the simplest that ties with it."}, "in_the_perfect_crystal": [{"defect": "Si on a site", "searched": {"PET-MAD": {"starts": 5, "forms": 1}, "r²SCAN": {"forms": 1}}, "forms": [{"form": "A", "Si": {"neighbours_A": {"W": [2.75, 2.75, 2.75, 2.75, 2.75, 2.75, 2.75, 2.75, 3.14, 3.14, 3.14, 3.14, 3.14, 3.14]}, "next_atom_beyond_those_A": 4.48, "Voronoi_volume_A3": 15.9, "from_the_nearest_W_site_A": 0.0, "Bader_charge_e": -0.4}, "over_the_lowest_form_eV": {"r²SCAN": 0.0}}], "lowest_form_over_the_lowest_state_of_Si_here_eV": {"r²SCAN": 0.0, "PBEsol": 0.0, "RPBE": 0.0}}, {"defect": "Si in place of W, with one W vacancy", "searched": {"PET-MAD": {"starts": 25, "forms": 5, "paths": 8}, "r²SCAN": {"forms": 2, "paths": 2}}, "forms": [{"form": "A", "Si": {"neighbours_A": {"W": [2.7, 2.7, 2.7, 2.8, 2.8, 2.8, 2.91, 3.01, 3.01, 3.01, 3.26, 3.26, 3.26]}, "next_atom_beyond_those_A": 4.3, "Voronoi_volume_A3": 17.7, "from_the_nearest_W_site_A": 0.19, "Bader_charge_e": -0.38}, "emptiest_W_site_before_it_was_emptied": {"neighbours_A": {"W": [2.74, 2.74, 2.74, 2.74, 2.74, 2.74, 2.74, 2.74, 3.17, 3.17, 3.17, 3.17, 3.17, 3.17]}, "next_atom_beyond_those_A": 4.48, "Voronoi_volume_A3": 15.9}, "nearest_atom_to_that_site_now_A": 2.56, "Si_to_that_A": 2.56, "over_the_lowest_form_eV": {"r²SCAN": 0.0}}, {"form": "B", "Si": {"neighbours_A": {"W": [2.72, 2.72, 2.72, 2.72, 2.77, 2.77, 2.77, 2.77, 3.13, 3.13, 3.13, 3.13, 3.18]}, "next_atom_beyond_those_A": 4.43, "Voronoi_volume_A3": 16.1, "from_the_nearest_W_site_A": 0.04, "Bader_charge_e": -0.48}, "emptiest_W_site_before_it_was_emptied": {"neighbours_A": {"W": [2.74, 2.74, 2.74, 2.74, 2.74, 2.74, 2.74, 2.74, 3.17, 3.17, 3.17, 3.17, 3.17, 3.17]}, "next_atom_beyond_those_A": 4.48, "Voronoi_volume_A3": 15.9}, "nearest_atom_to_that_site_now_A": 2.71, "Si_to_that_A": 3.13, "over_the_lowest_form_eV": {"r²SCAN": 0.31}}], "lowest_form_over_the_lowest_state_of_Si_here_eV": {"r²SCAN": 3.23, "PBEsol": 3.13, "RPBE": 2.9}, "main_hops": [{"hop": 1, "between_forms": ["A", "A"], "atoms_that_move_A": [["Si", 2.37]], "Si_at_the_top": {"neighbours_A": {"W": [2.62, 2.62, 2.62, 2.62, 2.62, 2.62]}, "next_atom_beyond_those_A": 3.43, "Voronoi_volume_A3": 19.1, "Bader_charge_e": -0.27}, "top_over_its_two_ends_eV": {"r²SCAN": [0.36, 0.36]}, "top_over_the_lowest_form_eV": {"r²SCAN": 0.36}}, {"hop": 2, "between_forms": ["A", "B"], "atoms_that_move_A": [["W", 2.68]], "W_at_the_top": {"neighbours_A": {"W": [2.64, 2.64, 2.7, 2.72, 2.72], "Si": [2.65]}, "next_atom_beyond_those_A": 3.22, "Voronoi_volume_A3": 19.4, "Bader_charge_e": 0.14}, "top_over_its_two_ends_eV": {"r²SCAN": [2.02, 1.71]}, "top_over_the_lowest_form_eV": {"r²SCAN": 2.02}}], "lowest_route_in_any_direction": {"hops_in_a_repeat": 5, "repeat_A": 2.74, "highest_hop": 2, "migration_barrier_eV": {"r²SCAN": 2.02, "PBEsol": 1.84, "RPBE": 1.79}}}, {"defect": "Si as an interstitial, or on a site beside an interstitial W atom", "not_calculated": "The learned potential put this defect's forms, and any routes that it found, over 1 eV above another's."}], "at_the_boundary": [{"defect": "Si on a site", "searched": {"PET-MAD": {"starts": 20, "forms": 4}, "r²SCAN": {"forms": 1}}, "forms": [{"form": "A", "Si": {"height_A": 1.43, "neighbours_A": {"W": [2.66, 2.7, 2.7, 2.7, 2.74, 2.77, 2.82, 2.82, 3.05, 3.11, 3.11, 3.2, 3.2]}, "next_atom_beyond_those_A": 3.91, "Voronoi_volume_A3": 15.9, "from_the_nearest_W_site_A": 0.06, "Bader_charge_e": -0.44}, "over_the_lowest_form_eV": {"r²SCAN": 0.0}}], "lowest_form_over_the_lowest_state_of_Si_here_eV": {"r²SCAN": 0.0, "PBEsol": 0.0, "RPBE": 0.0}}, {"defect": "Si in place of W, with one W vacancy", "searched": {"PET-MAD": {"starts": 111, "forms": 88, "paths": 319}, "r²SCAN": {"forms": 13, "paths": 10, "further_tops_looked_at": 5}}, "forms": [{"form": "A", "Si": {"height_A": 1.41, "neighbours_A": {"W": [2.61, 2.66, 2.73, 2.73, 2.78, 2.78, 2.95, 2.96, 2.96, 3.2]}, "next_atom_beyond_those_A": 3.35, "Voronoi_volume_A3": 17.9, "from_the_nearest_W_site_A": 0.23, "Bader_charge_e": -0.4}, "emptiest_W_site_before_it_was_emptied": {"height_A": 1.37, "neighbours_A": {"W": [2.72, 2.73, 2.73, 2.74, 2.74, 2.74, 2.79, 2.79, 3.15, 3.16, 3.16, 3.19, 3.19]}, "next_atom_beyond_those_A": 3.88, "Voronoi_volume_A3": 16.2}, "nearest_atom_to_that_site_now_A": 2.51, "Si_to_that_A": 2.51, "over_the_lowest_form_eV": {"r²SCAN": 0.0}}, {"form": "B", "Si": {"height_A": 1.16, "neighbours_A": {"W": [2.63, 2.66, 2.66, 2.67, 2.67, 2.82, 2.98, 3.1, 3.1, 3.32]}, "next_atom_beyond_those_A": 3.71, "Voronoi_volume_A3": 18.7, "from_the_nearest_W_site_A": 0.99, "Bader_charge_e": -0.36}, "emptiest_W_site_before_it_was_emptied": {"height_A": 1.37, "neighbours_A": {"W": [2.72, 2.73, 2.73, 2.74, 2.74, 2.74, 2.79, 2.79, 3.15, 3.16, 3.16, 3.19, 3.19]}, "next_atom_beyond_those_A": 3.88, "Voronoi_volume_A3": 16.2}, "nearest_atom_to_that_site_now_A": 1.79, "Si_to_that_A": 1.79, "over_the_lowest_form_eV": {"r²SCAN": 0.01}}, {"form": "C", "Si": {"height_A": 1.37, "neighbours_A": {"W": [2.64, 2.64, 2.65, 2.8, 2.86, 2.86, 2.9, 3.0, 3.0, 3.01]}, "next_atom_beyond_those_A": 3.32, "Voronoi_volume_A3": 17.8, "from_the_nearest_W_site_A": 0.29, "Bader_charge_e": -0.4}, "emptiest_W_site_before_it_was_emptied": {"height_A": 1.37, "neighbours_A": {"W": [2.72, 2.73, 2.73, 2.74, 2.74, 2.74, 2.79, 2.79, 3.15, 3.16, 3.16, 3.19, 3.19]}, "next_atom_beyond_those_A": 3.88, "Voronoi_volume_A3": 16.2}, "nearest_atom_to_that_site_now_A": 2.46, "Si_to_that_A": 2.46, "over_the_lowest_form_eV": {"r²SCAN": 0.03}}, {"form": "D", "Si": {"height_A": 1.36, "neighbours_A": {"W": [2.64, 2.69, 2.7, 2.7, 2.72, 2.81, 2.82, 2.84, 3.03, 3.09, 3.1, 3.18, 3.19]}, "next_atom_beyond_those_A": 3.96, "Voronoi_volume_A3": 15.8, "from_the_nearest_W_site_A": 0.12, "Bader_charge_e": -0.46}, "emptiest_W_site_before_it_was_emptied": {"height_A": 1.37, "neighbours_A": {"W": [2.72, 2.73, 2.73, 2.74, 2.74, 2.74, 2.79, 2.79, 3.15, 3.16, 3.16, 3.19, 3.19]}, "next_atom_beyond_those_A": 3.88, "Voronoi_volume_A3": 16.2}, "nearest_atom_to_that_site_now_A": 2.59, "Si_to_that_A": 3.79, "over_the_lowest_form_eV": {"r²SCAN": 0.36}}, {"form": "E", "Si": {"height_A": 1.51, "neighbours_A": {"W": [2.64, 2.67, 2.75, 2.76, 2.8, 2.83, 2.91, 2.97, 2.99, 3.03, 3.31, 3.33]}, "next_atom_beyond_those_A": 3.88, "Voronoi_volume_A3": 17.9, "from_the_nearest_W_site_A": 0.28, "Bader_charge_e": -0.43}, "emptiest_W_site_before_it_was_emptied": {"height_A": 2.63, "neighbours_A": {"W": [2.73, 2.73, 2.74, 2.74, 2.74, 2.75, 2.75, 2.78, 3.16, 3.16, 3.16, 3.16, 3.17, 3.21]}, "next_atom_beyond_those_A": 4.47, "Voronoi_volume_A3": 15.9}, "nearest_atom_to_that_site_now_A": 2.45, "Si_to_that_A": 2.45, "over_the_lowest_form_eV": {"r²SCAN": 0.44}}, {"form": "F", "Si": {"height_A": 2.57, "neighbours_A": {"W": [2.7, 2.72, 2.74, 2.76, 2.77, 2.8, 2.89, 3.0, 3.01, 3.1, 3.22, 3.22, 3.25]}, "next_atom_beyond_those_A": 4.3, "Voronoi_volume_A3": 17.7, "from_the_nearest_W_site_A": 0.16, "Bader_charge_e": -0.41}, "emptiest_W_site_before_it_was_emptied": {"height_A": 1.37, "neighbours_A": {"W": [2.72, 2.73, 2.73, 2.74, 2.74, 2.74, 2.79, 2.79, 3.15, 3.16, 3.16, 3.19, 3.19]}, "next_atom_beyond_those_A": 3.88, "Voronoi_volume_A3": 16.2}, "nearest_atom_to_that_site_now_A": 2.57, "Si_to_that_A": 2.57, "over_the_lowest_form_eV": {"r²SCAN": 0.47}}, {"form": "G", "Si": {"height_A": 1.34, "neighbours_A": {"W": [2.72, 2.72, 2.73, 2.75, 2.76, 2.77, 2.77, 3.11, 3.14, 3.14, 3.16, 3.16]}, "next_atom_beyond_those_A": 3.83, "Voronoi_volume_A3": 18.0, "from_the_nearest_W_site_A": 0.04, "Bader_charge_e": -0.46}, "emptiest_W_site_before_it_was_emptied": {"height_A": 1.37, "neighbours_A": {"W": [2.72, 2.73, 2.73, 2.74, 2.74, 2.74, 2.79, 2.79, 3.15, 3.16, 3.16, 3.19, 3.19]}, "next_atom_beyond_those_A": 3.88, "Voronoi_volume_A3": 16.2}, "nearest_atom_to_that_site_now_A": 2.67, "Si_to_that_A": 2.71, "over_the_lowest_form_eV": {"r²SCAN": 0.57}}, {"form": "H", "Si": {"height_A": 2.63, "neighbours_A": {"W": [2.71, 2.73, 2.74, 2.74, 2.76, 2.76, 2.76, 2.77, 3.11, 3.12, 3.12, 3.14, 3.18]}, "next_atom_beyond_those_A": 4.44, "Voronoi_volume_A3": 16.1, "from_the_nearest_W_site_A": 0.01, "Bader_charge_e": -0.49}, "emptiest_W_site_before_it_was_emptied": {"height_A": 1.37, "neighbours_A": {"W": [2.72, 2.73, 2.73, 2.74, 2.74, 2.74, 2.79, 2.79, 3.15, 3.16, 3.16, 3.19, 3.19]}, "next_atom_beyond_those_A": 3.88, "Voronoi_volume_A3": 16.2}, "nearest_atom_to_that_site_now_A": 2.58, "Si_to_that_A": 3.16, "over_the_lowest_form_eV": {"r²SCAN": 0.74}}, {"form": "I", "Si": {"height_A": 2.66, "neighbours_A": {"W": [2.7, 2.7, 2.76, 2.76, 2.76, 2.77, 2.88, 3.0, 3.0, 3.01, 3.22, 3.22, 3.34]}, "next_atom_beyond_those_A": 4.33, "Voronoi_volume_A3": 17.4, "from_the_nearest_W_site_A": 0.17, "Bader_charge_e": -0.42}, "emptiest_W_site_before_it_was_emptied": {"height_A": 2.63, "neighbours_A": {"W": [2.73, 2.73, 2.74, 2.74, 2.74, 2.75, 2.75, 2.78, 3.16, 3.16, 3.16, 3.16, 3.17, 3.21]}, "next_atom_beyond_those_A": 4.47, "Voronoi_volume_A3": 15.9}, "nearest_atom_to_that_site_now_A": 2.57, "Si_to_that_A": 2.57, "over_the_lowest_form_eV": {"r²SCAN": 0.89}}], "lowest_form_over_the_lowest_state_of_Si_here_eV": {"r²SCAN": 2.73, "PBEsol": 2.72, "RPBE": 2.48}, "main_hops": [{"hop": 1, "between_forms": ["B", "A"], "atoms_that_move_A": [["Si", 1.57]], "Si_at_the_top": {"height_A": 1.27, "neighbours_A": {"W": [2.59, 2.59, 2.62, 2.7, 2.72, 2.72, 3.08, 3.19, 3.19]}, "next_atom_beyond_those_A": 3.7, "Voronoi_volume_A3": 18.9, "Bader_charge_e": -0.33}, "top_over_its_two_ends_eV": {"r²SCAN": [0.1, 0.11]}, "top_over_the_lowest_form_eV": {"r²SCAN": 0.11}}, {"hop": 2, "between_forms": ["F", "E"], "atoms_that_move_A": [["Si", 2.3]], "Si_at_the_top": {"height_A": 2.01, "neighbours_A": {"W": [2.6, 2.62, 2.63, 2.65, 2.65, 2.65]}, "next_atom_beyond_those_A": 3.28, "Voronoi_volume_A3": 19.1, "Bader_charge_e": -0.32}, "top_over_its_two_ends_eV": {"r²SCAN": [0.33, 0.37]}, "top_over_the_lowest_form_eV": {"r²SCAN": 0.81}}, {"hop": 3, "between_forms": ["A", "one that isn't listed"], "atoms_that_move_A": [["W", 2.48]], "W_at_the_top": {"height_A": 0.23, "neighbours_A": {"W": [2.64, 2.64, 2.76, 2.76, 2.79], "Si": [2.8]}, "next_atom_beyond_those_A": 3.16, "Voronoi_volume_A3": 19.8, "Bader_charge_e": 0.17}, "top_over_the_lowest_form_eV": {"r²SCAN": 2.0}}, {"hop": 4, "between_forms": ["G", "D"], "atoms_that_move_A": [["W", 2.72]], "W_at_the_top": {"height_A": 1.34, "neighbours_A": {"W": [2.63, 2.67, 2.67, 2.77, 2.78, 2.87, 3.1, 3.1], "Si": [3.15]}, "next_atom_beyond_those_A": 3.59, "Voronoi_volume_A3": 19.4, "Bader_charge_e": 0.08}, "top_over_its_two_ends_eV": {"r²SCAN": [1.51, 1.72]}, "top_over_the_lowest_form_eV": {"r²SCAN": 2.08}}, {"hop": 5, "between_forms": ["H", "I"], "atoms_that_move_A": [["W", 2.61]], "W_at_the_top": {"height_A": 1.84, "neighbours_A": {"W": [2.64, 2.67, 2.7, 2.74, 2.75], "Si": [2.66]}, "next_atom_beyond_those_A": 3.07, "Voronoi_volume_A3": 19.2, "Bader_charge_e": 0.1}, "top_over_its_two_ends_eV": {"r²SCAN": [1.42, 1.28]}, "top_over_the_lowest_form_eV": {"r²SCAN": 2.16}}], "lowest_route_along_[1-10]": {"hops_in_a_repeat": 14, "repeat_A": {"[1-10]": 4.48, "[11-1]": 0.0}, "highest_hop": 5, "migration_barrier_eV": {"r²SCAN": 2.16, "PBEsol": 1.99, "RPBE": 1.96}}, "lowest_route_along_[11-1]": {"hops_in_a_repeat": 5, "repeat_A": {"[1-10]": 0.0, "[11-1]": 2.74}, "highest_hop": 4, "migration_barrier_eV": {"r²SCAN": 2.08, "PBEsol": 1.91, "RPBE": 1.88}}}, {"defect": "Si as an interstitial, or on a site beside an interstitial W atom", "not_calculated": "The learned potential put this defect's forms, and any routes that it found, over 1 eV above another's."}], "result": {"in the perfect crystal": {"carried_in_r²SCAN_by": "Si in place of W, with one W vacancy", "activation_energy_eV": {"r²SCAN": 5.25, "PBEsol": 4.98, "RPBE": 4.69}}, "along [1-10]": {"carried_in_r²SCAN_by": "Si in place of W, with one W vacancy", "activation_energy_eV": {"r²SCAN": 4.9, "PBEsol": 4.71, "RPBE": 4.43}}, "along [11-1]": {"carried_in_r²SCAN_by": "Si in place of W, with one W vacancy", "activation_energy_eV": {"r²SCAN": 4.81, "PBEsol": 4.63, "RPBE": 4.36}}, "segregation_energy_eV_negative_if_bound": {"r²SCAN": -0.41, "PBEsol": -0.33, "RPBE": -0.36}, "easiest_top_over_the_lowest_state_in_the_perfect_crystal_eV": {"r²SCAN": 4.4, "PBEsol": 4.3, "RPBE": 3.99}, "easiest_direction_less_the_perfect_crystal_eV": {"r²SCAN": -0.44, "PBEsol": -0.34, "RPBE": -0.33}, "agreement": "The methods agree on the sign. In r²SCAN, PBEsol and RPBE the activation energy is lower along the boundary. They span 0.11 eV, or 25% of the largest.", "with_the_segregation_energy_counted": {"about": "That difference plus the segregation energy is the change in the activation energy of the flux of Si, while it's dilute and in equilibrium with the perfect crystal. A strongly bound one soon fills its sites, and then gains less.", "easiest_direction_less_the_perfect_crystal_eV": {"r²SCAN": -0.86, "PBEsol": -0.68, "RPBE": -0.69}, "agreement": "The methods agree on the sign. In r²SCAN, PBEsol and RPBE that flux has a lower activation energy along the boundary. They span 0.18 eV, or 21% of the largest."}, "log10_rates": {"about": "The common logarithm of (kT/h) exp(−E/kT), per second, with that activation energy as E. The prefactor is assumed, and entropies and correlation are left out, so it may be off by a few powers of ten.", "at_100_C": {"easiest direction": {"r²SCAN": -52.1, "PBEsol": -49.6, "RPBE": -46.0, "spread": 6.1}, "perfect crystal": {"r²SCAN": -58.0, "PBEsol": -54.4, "RPBE": -50.5, "spread": 7.5}}, "at_400_C": {"easiest direction": {"r²SCAN": -22.9, "PBEsol": -21.5, "RPBE": -19.5, "spread": 3.4}, "perfect crystal": {"r²SCAN": -26.2, "PBEsol": -24.1, "RPBE": -22.0, "spread": 4.2}}}}, "structures": {"of": "Si in place of W, with one W vacancy, at the boundary, relaxed in r²SCAN", "cell_A": [[8.9633, 0.0, 0.0], [4.4816, 8.2333, 0.0], [0.0, 0.0, 26.0521]], "boundary_at_z_A": 13.03, "symbols": "W W W W W W W W W W W W W W W W W W W W W W W W W W W W W W W W W W W W W W W W W W W W W W W W W W W W W W W W W W W W W W W W W W W W W W W W W W W W W W W W W W W W W W W W W W W W W W W W W W W W W W W W W W W W W W W W W W W W W W Si", "lowest_form_A": [[0.0, 0.48, 0.0], [2.24, 2.29, 1.37], [2.24, 2.29, 24.68], [4.48, 0.48, 0.0], [6.72, 2.29, 1.37], [6.72, 2.29, 24.68], [4.48, 3.22, 0.0], [6.72, 5.03, 1.37], [6.72, 5.03, 24.68], [4.48, 5.97, 0.0], [6.72, 7.78, 1.37], [6.72, 7.78, 24.68], [8.96, 3.22, 0.0], [11.2, 5.03, 1.37], [11.2, 5.03, 24.68], [8.96, 5.97, 0.0], [11.2, 7.78, 1.37], [11.2, 7.78, 24.68], [-0.0, 1.38, 2.64], [2.24, 0.45, 3.94], [-0.0, 2.28, 5.23], [2.24, 1.37, 6.53], [0.0, 0.46, 7.83], [2.24, 2.27, 9.16], [0.0, 1.35, 10.41], [-0.01, 2.29, 13.0], [2.24, 0.48, 14.27], [0.01, 1.38, 15.64], [2.24, 2.3, 16.91], [0.0, 0.47, 18.22], [2.24, 1.38, 19.52], [0.0, 2.29, 20.82], [2.24, 0.46, 22.11], [0.0, 1.38, 23.41], [4.48, 1.38, 2.64], [6.72, 0.45, 3.94], [4.49, 2.28, 5.23], [6.72, 1.37, 6.54], [4.48, 0.46, 7.83], [6.72, 2.28, 9.12], [4.48, 1.35, 10.41], [6.72, 0.48, 11.66], [4.5, 2.29, 13.0], [6.72, 0.46, 14.38], [4.48, 1.38, 15.64], [6.72, 2.3, 16.93], [4.48, 0.47, 18.22], [6.72, 1.38, 19.52], [4.48, 2.29, 20.82], [6.72, 0.46, 22.11], [4.48, 1.38, 23.41], [4.48, 4.12, 2.64], [6.72, 3.2, 3.94], [4.48, 5.03, 5.24], [6.72, 4.12, 6.54], [4.48, 3.2, 7.83], [6.72, 5.04, 9.14], [4.5, 4.11, 10.41], [6.72, 3.25, 11.65], [4.5, 5.03, 13.02], [6.72, 3.21, 14.37], [4.48, 4.13, 15.62], [6.72, 5.05, 16.9], [4.48, 3.22, 18.22], [6.72, 4.13, 19.52], [4.48, 5.04, 20.82], [6.72, 3.2, 22.11], [4.48, 4.13, 23.41], [4.48, 6.87, 2.64], [6.72, 5.94, 3.94], [4.48, 7.77, 5.23], [6.72, 6.86, 6.53], [4.48, 5.94, 7.83], [6.72, 7.75, 9.11], [4.53, 6.84, 10.45], [4.48, 7.76, 13.0], [6.72, 5.95, 14.28], [4.5, 6.87, 15.63], [6.72, 7.79, 16.9], [4.49, 5.96, 18.21], [6.72, 6.87, 19.51], [4.48, 7.78, 20.82], [6.72, 5.94, 22.11], [4.48, 6.87, 23.41], [8.96, 4.12, 2.64], [11.2, 3.2, 3.94], [8.96, 5.03, 5.24], [11.2, 4.1, 6.54], [8.97, 3.2, 7.82], [11.2, 5.04, 9.13], [8.94, 4.12, 10.41], [11.21, 3.17, 11.67], [8.95, 5.03, 13.02], [11.21, 3.24, 14.38], [8.97, 4.12, 15.62], [11.21, 5.05, 16.93], [8.96, 3.22, 18.22], [11.2, 4.12, 19.52], [8.96, 5.04, 20.82], [11.2, 3.2, 22.11], [8.96, 4.13, 23.41], [8.96, 6.87, 2.64], [11.2, 5.94, 3.94], [8.96, 7.77, 5.23], [11.2, 6.86, 6.54], [8.96, 5.95, 7.83], [11.2, 7.76, 9.13], [8.91, 6.85, 10.45], [11.2, 5.92, 11.66], [8.97, 7.76, 13.0], [11.21, 5.97, 14.38], [8.95, 6.87, 15.63], [11.21, 7.79, 16.93], [8.96, 5.96, 18.21], [11.2, 6.87, 19.52], [8.96, 7.78, 20.82], [11.2, 5.94, 22.11], [8.96, 6.87, 23.41], [2.24, 0.23, 11.62]], "top_of_the_easiest_route_A": [[0.0, 0.48, 0.0], [2.24, 2.29, 1.37], [2.24, 2.29, 24.68], [4.48, 0.48, 0.0], [6.72, 2.29, 1.37], [6.72, 2.29, 24.68], [4.48, 3.22, 0.0], [6.72, 5.03, 1.37], [6.72, 5.03, 24.68], [4.48, 5.97, 0.0], [6.72, 7.78, 1.37], [6.72, 7.78, 24.68], [8.96, 3.22, 0.0], [11.2, 5.03, 1.37], [11.2, 5.03, 24.68], [8.96, 5.97, 0.0], [11.2, 7.78, 1.37], [11.2, 7.78, 24.68], [0.0, 1.39, 2.64], [2.24, 0.47, 3.94], [0.0, 2.31, 5.23], [2.24, 1.41, 6.53], [0.0, 0.5, 7.83], [2.24, 2.33, 9.16], [0.01, 1.42, 10.41], [-0.03, 2.32, 12.97], [-0.02, 1.32, 15.65], [2.24, 2.23, 16.99], [0.0, 0.42, 18.23], [2.24, 1.34, 19.53], [-0.0, 2.26, 20.83], [2.24, 0.43, 22.11], [0.0, 1.37, 23.42], [4.48, 1.39, 2.64], [6.72, 0.47, 3.94], [4.48, 2.31, 5.23], [6.72, 1.41, 6.53], [4.48, 0.5, 7.83], [6.72, 2.34, 9.11], [4.47, 1.42, 10.41], [6.72, 0.51, 11.66], [4.52, 2.32, 12.97], [6.72, 0.37, 14.35], [4.5, 1.31, 15.65], [6.72, 2.24, 16.94], [4.48, 0.42, 18.23], [6.72, 1.33, 19.52], [4.48, 2.26, 20.83], [6.72, 0.43, 22.11], [4.48, 1.37, 23.41], [4.48, 4.13, 2.64], [6.72, 3.22, 3.94], [4.48, 5.06, 5.23], [6.72, 4.15, 6.53], [4.48, 3.25, 7.83], [6.72, 5.08, 9.11], [4.48, 4.17, 10.4], [6.72, 3.28, 11.66], [4.5, 5.05, 13.06], [6.72, 3.17, 14.39], [4.46, 4.04, 15.63], [6.72, 5.0, 16.94], [4.49, 3.17, 18.23], [6.72, 4.08, 19.52], [4.49, 5.01, 20.82], [6.72, 3.18, 22.11], [4.48, 4.12, 23.41], [4.48, 6.88, 2.64], [6.72, 5.96, 3.94], [4.48, 7.8, 5.23], [6.72, 6.9, 6.53], [4.48, 5.99, 7.83], [6.72, 7.83, 9.12], [4.51, 6.92, 10.43], [6.72, 6.02, 11.66], [4.56, 7.8, 13.05], [6.72, 5.88, 14.42], [4.5, 6.81, 15.64], [6.72, 7.76, 16.87], [4.48, 5.91, 18.22], [6.72, 6.83, 19.51], [4.48, 7.75, 20.82], [6.72, 5.92, 22.11], [4.48, 6.86, 23.42], [8.96, 4.14, 2.64], [11.2, 3.22, 3.94], [8.96, 5.06, 5.23], [11.2, 4.15, 6.54], [8.97, 3.25, 7.83], [11.2, 5.11, 9.13], [8.97, 4.17, 10.4], [11.21, 3.34, 11.7], [8.94, 5.05, 13.05], [11.21, 2.28, 14.36], [8.99, 4.04, 15.63], [11.21, 4.96, 16.9], [8.96, 3.17, 18.23], [11.2, 4.09, 19.53], [8.96, 5.01, 20.82], [11.2, 3.18, 22.11], [8.96, 4.12, 23.41], [8.96, 6.88, 2.64], [11.2, 5.96, 3.94], [8.96, 7.8, 5.23], [11.2, 6.9, 6.53], [8.97, 5.99, 7.82], [11.2, 7.83, 9.12], [8.94, 6.92, 10.43], [11.2, 6.04, 11.69], [8.88, 7.8, 13.06], [11.21, 5.87, 14.38], [8.95, 6.81, 15.64], [11.21, 7.72, 16.93], [8.96, 5.91, 18.22], [11.2, 6.82, 19.52], [8.96, 7.75, 20.82], [11.2, 5.93, 22.11], [8.96, 6.86, 23.42], [2.24, 0.58, 11.71]]}, "run_times": ["search for forms and paths on the learned potential PET-MAD, 15 runs (119 to 129 atoms): 2 to 1,376 s each on 8 vCPUs (AMD EPYC, Intel Xeon).", "search for forms and paths on the learned potential PET-MAD, 2 runs (119 to 121 atoms): 791 to 1,650 s each on 16 vCPUs (Intel Xeon).", "r²SCAN relaxations of forms, paths and saddles in the DFT code, 32 runs (119 to 128 atoms): 218 to 1,278 s each on 8 vCPUs (AMD EPYC, Intel Xeon).", "r²SCAN single point, with a search for lower electronic states, in the DFT code, 6 runs (120 to 128 atoms): 30 to 52 s each on one H100.", "PBEsol stresses of the perfect crystal, for its lattice, in the DFT code (1 atoms): 4 s on 16 vCPUs (AMD EPYC).", "PBEsol single point, with a search for lower electronic states, in the DFT code, 4 runs (120 to 128 atoms): 13 to 23 s each on one H100.", "RPBE stresses of the perfect crystal, for its lattice, in the DFT code (1 atoms): 5 s on 16 vCPUs (AMD EPYC).", "RPBE single point, with a search for lower electronic states, in the DFT code, 4 runs (120 to 128 atoms): 16 to 25 s each on one H100.", "r²SCAN single point, with a search for lower electronic states, in the DFT code, 16 runs (119 to 128 atoms): 241 to 827 s each on 16 vCPUs (AMD EPYC, Intel Xeon, Intel Xeon 6975P-C).", "PBEsol single point, with a search for lower electronic states, in the DFT code, 6 runs (119 to 128 atoms): 88 to 714 s each on 16 vCPUs (AMD EPYC, Intel Xeon).", "RPBE single point, with a search for lower electronic states, in the DFT code, 6 runs (119 to 128 atoms): 81 to 1,042 s each on 16 vCPUs (AMD EPYC, Intel Xeon, Intel Xeon Platinum 8259CL)."]}